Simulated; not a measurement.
{"material": "P4₁2₁2 SiO₂(001) on Pnma GeS(001)", "family": "junctions of semiconductors and insulators", "design": {"substrate": "GeS", "film": "SiO2 P4_12_12", "fit": 1}, "method": "One abrupt interface between two stoichiometric slabs in vacuum, at 0 K, with the film strained to the substrate. Indices are on the axes of each space group's standard setting. Each crystal was relaxed beforehand in r²SCAN+rVV10 in VASP. The learned potential PET-MAD ranked its faces and endings, and with D3 chose the arrangement, and but for magnetic metals and some other magnets set the film's thinning and inner displacements and each slab's far face, which DFT holds as they are. r²SCAN+rVV10 in our DFT code (PAW, 480 eV, dipole correction) relaxed up to 6 Å on each side of the interface, and the same atoms of each slab alone, for up to three pairs of endings. The values are those of the pair with the highest work of separation less the cost of its two cuts, which is the potential's less what the bare slabs gain in DFT. Band edges are those of the unstrained bulk crystals in HSE06, plus any spin–orbit shift from r²SCAN in VASP, lined up by the atoms' potentials in each slab's middle, and followed to the interface along any field there.", "check_against_measurements": {"summary": "The valence offsets were compared with published measurements on 103 pairs, whatever face was measured, and the conduction offsets on 40, many of them derived from measured gaps. They were 0.91 and 0.93 eV off (root mean square). Half of the valence offsets were within 0.38 eV, but 19 missed by over 1 eV, and the worst by 3.9 eV. Sorted afterwards, those with a face that is said to be made neutral by a partly filled plane, or with a warning of a field, did no better than predicting no change, and those with a gap of over 6 eV were about 1.2 eV off. The work and the dipole are unchecked. About a fifth of the library was added after this comparison: most of its magnets, ordered alloys and semimetals, every crystal of over 24 atoms, and those with Pr, Nd or a noble gas.", "properties": {"valence offset": {"bar": "missed, with a mean error in a change of 0.92 eV, against a bar of 0.35 and 1.76 for predicting no change", "least_change_taken_as_resolved": "0.95 eV"}, "conduction offset": {"bar": "missed, with a mean error in a change of 0.70 eV, against a bar of 0.35 and 1.42 for predicting no change", "least_change_taken_as_resolved": "0.95 eV"}}}, "warnings": ["Nothing tests how far the two crystals would react in time, or whether this interface could be grown. Other faces, endings or oxygen contents can give very different values."], "caution": "Some of these results are doubtful; see the notes after them.", "substrate": {"formula": "GeS", "space_group": "Pnma", "lattice_lengths_A": [10.519, 3.602, 4.409], "face": "(001)", "cells_in_the_ending": 1, "outer_planes_before_relaxing": "Ge, S₂ at 1.6 Å, Ge at 2.2 Å", "on_the_relaxed_bare_face": "each element's outermost atom lies at a depth of 0.0 Å for Ge and 1.2 Å for S", "hse06_gap_eV": 1.69, "r2scan_rvv10_gap_without_spin_orbit_coupling_eV": 1.3, "spin_orbit_coupling_included": true, "bare_ionisation_energy_eV": 5.11, "bare_electron_affinity_eV": 3.42}, "film": {"formula": "SiO2", "space_group": "P4_12_12", "lattice_lengths_A": [4.954, 4.954, 6.855], "face": "(001)", "cells_in_the_ending": 1, "outer_planes_before_relaxing": "O, Si at 0.4 Å, O at 0.9 Å, O at 1.7 Å", "on_the_relaxed_bare_face": "each element's outermost atom lies at a depth of 0.0 Å for O and 1.4 Å for Si", "note": "The lattice lengths are the unstrained crystal's, and the bare levels the strained film's.", "hse06_gap_eV": 7.56, "r2scan_rvv10_gap_without_spin_orbit_coupling_eV": 6.27, "spin_orbit_coupling_included": false, "bare_ionisation_energy_eV": 11.19, "bare_electron_affinity_eV": 3.64}, "fit": "3 cells of SiO₂(001) on 2 of GeS(001), with [110] along [010], in 75.8 Å² and 179 atoms; the film is strained by +2.8% and +0.1% in the plane and −0.8% along its normal", "values": {"valence_offset_eV": -3.88, "conduction_offset_eV": 1.99, "work_of_separation_J_per_m2": 1.24, "shortest_distance_across_A": 1.86, "interface_dipole_eV": 2.21, "alignment": "straddling (type I), with the lower conduction edge in GeS and the higher valence edge in GeS"}, "standard_errors": {"work_of_separation_J_per_m2": 0.01, "valence_offset_eV": 0.02, "conduction_offset_eV": 0.02, "interface_dipole_eV": 0.01}, "definitions": {"valence_offset_eV": "The film's valence edge less the substrate's.", "conduction_offset_eV": "The film's conduction edge less the substrate's.", "work_of_separation_J_per_m2": "The energy to part the interface into two relaxed slabs, with the film still strained.", "shortest_distance_across_A": "The shortest distance between an atom of the substrate and one of the film.", "interface_dipole_eV": "How far joining raises the film's levels against the substrate's, from where a common vacuum level puts them.", "standard_errors": "Rough allowances for tied endings, a field in a slab, charge in r²SCAN's bands or a semimetal's gap on the k-mesh. They aren't statistical, and leave out the method's own error."}, "search": ["the learned potential PET-MAD, with D3's dispersion, relaxed 32 placings of 2 pairs of endings, and has a work of separation of 1.22 J/m² for this one", "GeS ends, before relaxing and in one cell of its face, in Ge, S₂ at 1.6 Å, Ge at 2.2 Å", "SiO₂ ends, before relaxing and in one cell of its face, in O, Si at 0.4 Å, O at 0.9 Å, O at 1.7 Å", "SiO₂ is chiral, and the search may have laid it in either hand"], "other_endings": ["in the same DFT with SiO₂ ending in O, Si at 1.3 Å, O at 1.7 Å, O at 2.5 Å, which ranks 0.02 J/m² behind: valence offset −3.92 eV, conduction offset +1.95 eV, dipole +2.22 eV and work of separation 1.22 J/m², with a bare ionisation energy of 11.25 eV for SiO₂ and O–Ge nearest across (its joined cell's furthest atom, of O, moved 2.12 Å; less sure, for states deep in a bare slab's gap, a rearranged joined cell and a rearranged bare slab)", "another pair of endings ties with the first, in this ranking or in the potential's alone, so its values could have come first"], "bonding": "shortest distance across 1.86 Å (O–Ge, the film's atom first); contacts within 1.17 times their covalent radii and 0.7 Å of both atoms' shortest: O–Ge 2.6 per nm² at 1.86–1.87 Å, Si–S 1.3 per nm² at 2.15 Å, Si–Ge 1.3 per nm² at 2.34 Å", "structure": {"cell_A": [[-7.204, 0.0, 0.0], [-3.602, -10.519, 0.0], [0.0, 0.0, 56.0]], "symbols": "Ge S S Ge Ge S S Ge Ge S S Ge Ge S S Ge Ge S S Ge Ge S S Ge Ge S S Ge Ge S S Ge Ge S S Ge Ge S S Ge Ge S S Ge Ge S S Ge Ge S S Ge Ge S S Ge Ge S S Ge Ge S S Ge Ge S S Ge Ge S S Ge Ge S S Ge Ge S S Ge O Si O O Si O O Si O O Si O O Si O O Si O O Si O O Si O O Si O O Si O O Si O O Si O O Si O O Si O O Si O O Si O O Si O O Si O O Si O O Si O O Si O O Si O O Si O O Si O O Si O O Si O O Si O O Si O O Si O O Si O O Si O O Si O O Si O", "substrate_atoms": 80, "positions_from_the_learned_potential_A": [[-4.5, -10.05, 7.39], [-6.3, -9.04, 8.66], [-4.5, -1.59, 8.68], [-6.31, -6.6, 9.15], [-6.3, -1.27, 10.27], [-4.5, -6.89, 10.73], [-6.3, -3.63, 10.85], [-4.5, -9.26, 11.46], [-4.5, -3.94, 12.45], [-6.3, -8.91, 13.05], [-4.5, -1.59, 13.15], [-6.3, -6.56, 13.7], [-6.3, -1.3, 14.75], [-4.5, -6.85, 15.3], [-6.3, -3.66, 15.36], [-4.5, -9.22, 15.91], [-4.5, -3.96, 16.95], [-6.3, -8.92, 17.5], [-4.5, -1.59, 17.56], [-6.3, -6.56, 18.11], [-6.3, -1.3, 19.16], [-4.5, -6.85, 19.71], [-6.3, -3.66, 19.77], [-4.5, -9.22, 20.32], [-4.5, -3.96, 21.36], [-6.3, -8.92, 21.91], [-4.5, -1.59, 21.97], [-6.3, -6.56, 22.52], [-6.3, -1.3, 23.57], [-4.51, -6.94, 24.18], [-6.34, -3.63, 24.1], [-4.49, -9.38, 24.93], [-4.48, -3.81, 25.68], [-6.29, -8.85, 26.41], [-4.54, -1.58, 26.08], [-5.88, -6.29, 26.46], [-6.57, -1.21, 28.4], [-4.43, -6.79, 28.35], [-6.54, -4.05, 28.44], [-4.49, -4.64, 29.19], [-8.1, -10.05, 7.39], [-9.9, -9.04, 8.66], [-0.9, -1.59, 8.68], [-2.7, -6.6, 9.15], [-2.7, -1.27, 10.27], [-8.11, -6.89, 10.73], [-2.7, -3.63, 10.85], [-8.1, -9.26, 11.46], [-8.1, -3.94, 12.45], [-9.9, -8.91, 13.05], [-0.9, -1.59, 13.15], [-2.7, -6.56, 13.7], [-2.7, -1.3, 14.75], [-8.1, -6.85, 15.3], [-2.7, -3.66, 15.36], [-8.1, -9.22, 15.91], [-8.1, -3.96, 16.95], [-9.91, -8.92, 17.5], [-0.9, -1.59, 17.56], [-2.7, -6.56, 18.11], [-2.7, -1.3, 19.16], [-8.1, -6.85, 19.71], [-2.7, -3.66, 19.77], [-8.1, -9.22, 20.32], [-8.1, -3.96, 21.36], [-9.91, -8.92, 21.91], [-0.9, -1.59, 21.97], [-2.7, -6.56, 22.52], [-2.7, -1.3, 23.57], [-8.12, -6.84, 24.1], [-2.67, -3.67, 24.13], [-8.06, -9.23, 24.82], [-8.12, -3.87, 25.81], [-9.82, -9.04, 26.52], [-0.97, -1.5, 26.59], [-9.45, -6.82, 27.34], [-3.04, -1.25, 27.89], [-8.16, -7.49, 29.34], [-2.78, -3.66, 28.22], [-7.88, -5.08, 30.32], [-3.28, -9.26, 48.61], [-3.91, -1.09, 47.87], [-6.89, -3.14, 47.67], [-5.26, -1.15, 47.0], [-6.44, -2.13, 46.49], [-0.47, -1.21, 46.02], [-5.91, -3.0, 45.23], [-1.38, -0.73, 44.77], [-9.55, -8.95, 44.32], [-0.45, -0.27, 43.53], [-10.02, -9.87, 43.07], [-5.18, -0.28, 42.61], [-3.29, -8.96, 41.82], [-4.25, -0.73, 41.37], [-6.9, -3.02, 40.91], [-5.18, -1.18, 40.13], [-6.42, -2.1, 39.67], [-0.46, -1.17, 39.22], [-5.95, -3.01, 38.43], [-1.39, -0.72, 37.97], [-9.54, -8.96, 37.51], [-0.45, -0.27, 36.74], [-10.02, -9.87, 36.27], [-5.12, -0.18, 35.75], [-3.39, -9.05, 34.99], [-4.2, -0.71, 34.54], [-7.03, -3.02, 33.94], [-5.15, -1.22, 33.35], [-6.36, -2.11, 32.79], [-7.44, -1.1, 32.15], [-5.76, -3.05, 31.61], [-4.12, -10.45, 31.06], [-10.09, -9.36, 31.12], [-6.88, -5.76, 48.61], [-3.91, -8.11, 47.87], [-6.89, -10.15, 47.67], [-5.26, -8.16, 47.0], [-6.44, -9.14, 46.49], [-7.68, -8.22, 46.02], [-5.91, -10.01, 45.23], [-8.58, -7.74, 44.77], [-5.95, -5.44, 44.32], [-7.66, -7.28, 43.53], [-6.42, -6.36, 43.07], [-5.18, -7.3, 42.61], [-6.89, -5.45, 41.82], [-4.25, -7.74, 41.37], [-6.9, -10.03, 40.91], [-5.18, -8.2, 40.13], [-6.42, -9.11, 39.67], [-7.66, -8.18, 39.22], [-5.95, -10.03, 38.43], [-8.59, -7.73, 37.97], [-5.94, -5.45, 37.51], [-7.66, -7.28, 36.74], [-6.42, -6.36, 36.27], [-5.23, -7.38, 35.9], [-6.84, -5.42, 35.03], [-4.34, -7.79, 34.64], [-6.8, -10.12, 33.92], [-5.31, -8.06, 33.37], [-6.35, -9.13, 32.72], [-7.73, -8.5, 32.12], [-5.54, -9.8, 31.49], [-9.02, -8.15, 31.22], [-6.4, -5.59, 31.33], [-3.28, -2.25, 48.61], [-7.51, -4.6, 47.87], [-3.28, -6.64, 47.67], [-1.66, -4.66, 47.0], [-2.84, -5.63, 46.49], [-4.07, -4.72, 46.02], [-2.31, -6.5, 45.23], [-4.98, -4.23, 44.77], [-2.35, -1.94, 44.32], [-4.06, -3.78, 43.53], [-2.81, -2.86, 43.07], [-1.58, -3.79, 42.61], [-3.29, -1.95, 41.82], [-7.85, -4.24, 41.37], [-3.3, -6.52, 40.91], [-8.78, -4.69, 40.13], [-2.82, -5.61, 39.67], [-4.06, -4.68, 39.22], [-2.35, -6.52, 38.43], [-4.99, -4.23, 37.97], [-2.34, -1.94, 37.51], [-4.06, -3.78, 36.74], [-2.81, -2.86, 36.27], [-1.59, -3.79, 35.76], [-3.28, -1.93, 35.04], [-7.86, -4.27, 34.53], [-3.33, -6.57, 34.33], [-8.77, -4.88, 33.34], [-2.86, -5.78, 33.02], [-4.07, -4.83, 32.55], [-2.55, -6.84, 31.84], [-5.18, -4.55, 31.43], [-0.63, -0.55, 29.58]], "relaxed_positions_A": [[-4.5, -10.05, 7.39], [-6.3, -9.04, 8.66], [-4.5, -1.59, 8.68], [-6.31, -6.6, 9.15], [-6.3, -1.27, 10.27], [-4.5, -6.89, 10.73], [-6.3, -3.63, 10.85], [-4.5, -9.26, 11.46], [-4.5, -3.94, 12.45], [-6.3, -8.91, 13.05], [-4.5, -1.59, 13.15], [-6.3, -6.56, 13.7], [-6.3, -1.3, 14.75], [-4.5, -6.85, 15.3], [-6.3, -3.66, 15.36], [-4.5, -9.22, 15.91], [-4.5, -3.96, 16.95], [-6.3, -8.92, 17.5], [-4.5, -1.59, 17.56], [-6.3, -6.56, 18.11], [-6.3, -1.3, 19.16], [-4.5, -6.85, 19.71], [-6.3, -3.66, 19.77], [-4.5, -9.22, 20.32], [-4.5, -3.96, 21.36], [-6.3, -8.92, 21.91], [-4.5, -1.59, 21.97], [-6.3, -6.56, 22.52], [-6.3, -1.3, 23.57], [-4.52, -6.95, 24.21], [-6.35, -3.65, 24.11], [-4.5, -9.4, 24.93], [-4.49, -3.83, 25.65], [-6.31, -8.84, 26.4], [-4.54, -1.58, 26.07], [-5.85, -6.35, 26.35], [-6.57, -1.21, 28.34], [-4.43, -6.79, 28.31], [-6.57, -4.04, 28.43], [-4.51, -4.63, 29.12], [-8.1, -10.05, 7.39], [-9.9, -9.04, 8.66], [-0.9, -1.59, 8.68], [-2.7, -6.6, 9.15], [-2.7, -1.27, 10.27], [-8.11, -6.89, 10.73], [-2.7, -3.63, 10.85], [-8.1, -9.26, 11.46], [-8.1, -3.94, 12.45], [-9.9, -8.91, 13.05], [-0.9, -1.59, 13.15], [-2.7, -6.56, 13.7], [-2.7, -1.3, 14.75], [-8.1, -6.85, 15.3], [-2.7, -3.66, 15.36], [-8.1, -9.22, 15.91], [-8.1, -3.96, 16.95], [-9.91, -8.92, 17.5], [-0.9, -1.59, 17.56], [-2.7, -6.56, 18.11], [-2.7, -1.3, 19.16], [-8.1, -6.85, 19.71], [-2.7, -3.66, 19.77], [-8.1, -9.22, 20.32], [-8.1, -3.96, 21.36], [-9.91, -8.92, 21.91], [-0.9, -1.59, 21.97], [-2.7, -6.56, 22.52], [-2.7, -1.3, 23.57], [-8.13, -6.87, 24.09], [-2.66, -3.68, 24.09], [-8.08, -9.26, 24.81], [-8.12, -3.89, 25.78], [-9.84, -9.03, 26.51], [-0.98, -1.5, 26.54], [-9.44, -6.82, 27.32], [-3.03, -1.26, 27.86], [-8.14, -7.51, 29.34], [-2.75, -3.66, 28.26], [-7.87, -5.11, 30.28], [-3.25, -9.28, 48.57], [-3.89, -1.11, 47.83], [-6.86, -3.15, 47.64], [-5.24, -1.16, 46.97], [-6.42, -2.14, 46.46], [-0.45, -1.22, 45.98], [-5.89, -3.01, 45.2], [-1.35, -0.74, 44.74], [-9.53, -8.96, 44.28], [-0.43, -0.28, 43.5], [-9.99, -9.88, 43.04], [-5.15, -0.3, 42.58], [-3.26, -8.97, 41.79], [-4.22, -0.74, 41.34], [-6.88, -3.03, 40.88], [-5.16, -1.19, 40.1], [-6.4, -2.11, 39.64], [-0.43, -1.18, 39.18], [-5.93, -3.02, 38.39], [-1.36, -0.73, 37.94], [-9.52, -8.97, 37.48], [-0.43, -0.28, 36.7], [-9.99, -9.88, 36.24], [-5.1, -0.19, 35.73], [-3.36, -9.05, 34.97], [-4.17, -0.72, 34.5], [-7.0, -3.03, 33.91], [-5.13, -1.23, 33.32], [-6.34, -2.12, 32.75], [-7.42, -1.12, 32.12], [-5.73, -3.06, 31.58], [-4.09, -10.46, 31.03], [-10.06, -9.37, 31.11], [-6.86, -5.77, 48.57], [-3.89, -8.12, 47.83], [-6.86, -10.16, 47.64], [-5.24, -8.17, 46.97], [-6.42, -9.15, 46.46], [-7.65, -8.23, 45.98], [-5.89, -10.02, 45.2], [-8.56, -7.75, 44.74], [-5.93, -5.46, 44.28], [-7.63, -7.3, 43.5], [-6.39, -6.38, 43.04], [-5.15, -7.31, 42.58], [-6.87, -5.47, 41.79], [-4.22, -7.76, 41.34], [-6.88, -10.04, 40.88], [-5.16, -8.21, 40.1], [-6.4, -9.13, 39.64], [-7.64, -8.19, 39.18], [-5.93, -10.04, 38.39], [-8.57, -7.75, 37.94], [-5.91, -5.46, 37.48], [-7.63, -7.3, 36.7], [-6.39, -6.38, 36.24], [-5.2, -7.4, 35.89], [-6.81, -5.43, 35.0], [-4.31, -7.8, 34.61], [-6.76, -10.13, 33.91], [-5.3, -8.06, 33.36], [-6.33, -9.14, 32.7], [-7.72, -8.52, 32.13], [-5.52, -9.82, 31.48], [-8.99, -8.17, 31.2], [-6.4, -5.61, 31.33], [-3.25, -2.26, 48.57], [-7.49, -4.61, 47.83], [-3.26, -6.66, 47.64], [-1.63, -4.67, 46.97], [-2.82, -5.64, 46.46], [-4.05, -4.73, 45.98], [-2.28, -6.51, 45.2], [-4.96, -4.25, 44.74], [-2.32, -1.95, 44.28], [-4.03, -3.79, 43.5], [-2.79, -2.87, 43.04], [-1.55, -3.8, 42.58], [-3.26, -1.96, 41.79], [-7.83, -4.25, 41.34], [-3.28, -6.53, 40.88], [-8.76, -4.7, 40.1], [-2.8, -5.62, 39.64], [-4.04, -4.69, 39.18], [-2.33, -6.53, 38.39], [-4.97, -4.24, 37.94], [-2.31, -1.96, 37.48], [-4.03, -3.79, 36.7], [-2.79, -2.87, 36.24], [-1.56, -3.8, 35.74], [-3.26, -1.94, 35.01], [-7.84, -4.27, 34.5], [-3.32, -6.56, 34.31], [-8.77, -4.88, 33.32], [-2.85, -5.79, 32.99], [-4.05, -4.84, 32.5], [-2.52, -6.87, 31.83], [-5.17, -4.57, 31.37], [-0.61, -0.55, 29.55]], "largest_force_eV_per_A": 0.046}, "notes_on_the_results": {"warnings": ["Alone, the slab of SiO₂ has states deep in its gap, as a face that isn't fully reconstructed does. Its bare levels, the dipole and the work may therefore be far from a real surface's, and so may the line-up where the crystals hardly bond.", "The joined cell has rearranged, moving an atom of Ge in GeS by 1.3 Å and an atom of O in SiO₂ by 2.5 Å, and another search could end elsewhere.", "Alone, the slab of SiO₂ has rearranged, moving an atom of O by 2.9 Å, much as in the joined cell. Its bare levels are that slab's, and the work is measured against it."]}, "run_times": ["structure search with the learned potential PET-MAD and D3 (179 atoms): 536 s on 16 vCPUs (Intel Xeon).", "r²SCAN+rVV10 potentials and edges of a bulk crystal in our DFT code, 2 runs (8 to 12 atoms): 4 to 6 s each on 16 vCPUs (AMD EPYC, Intel Xeon).", "HSE06 band edges of a bulk crystal in our DFT code, 2 runs (8 to 12 atoms): 6 to 8 s each on 16 vCPUs (AMD EPYC).", "r²SCAN+rVV10 relaxation of a slab in our DFT code, 5 runs (80 to 179 atoms): 146 to 632 s each on 16 vCPUs (AMD EPYC).", "r²SCAN+rVV10 single point of a slab in our DFT code, 5 runs (80 to 179 atoms): 33 to 140 s each on 16 vCPUs (AMD EPYC, Intel Xeon)."]}